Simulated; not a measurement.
{"property": "how strain changes a point defect's energies", "host": "α-Al2O3", "formula": "Al2O3", "defect": "Mg on a site of Al paired with Si on a site of Al", "symbol": "Mg_Al–Si_Al", "method": "Plane-wave PAW DFT, in a supercell of 190 sites with one k-point away from Γ, Gaussian smearing of 0.01 eV and no symmetry, at 0 K and without vibrations, dispersion or spin–orbit coupling. Each charge starts from its own lowest site, structure and spin, which a search of many sites, rebonded shapes and random moves had found in r²SCAN and HSE06, without strain and with an older build. HSE06 relaxed the atoms to 0.005 eV/Å without strain, and to 0.01 at each strain of the series. DD-r²SCAN, r²SCAN and HSEsol each moved the atoms again, without strain. Each method has its own lattice and elastic constants, and its cutoff's middle is 510 eV in HSE06, 570 eV in DD-r²SCAN, 570 eV in r²SCAN and 570 eV in HSEsol. DD-r²SCAN is a dielectric-dependent global hybrid on r²SCAN, whose 32.2% of exact exchange is the inverse of r²SCAN's optical permittivity. G₀W₀ gives only the slope of the host's gap, on r²SCAN's orbitals and lattice and among 4×4×4 k-points. Each relaxed cell was searched for lower electronic states, with an open shell's net spin held. A strained one starts from the unstrained structure and magnetic order, so another form may come lower under strain. Dipoles come from the stress less the perfect supercell's, averaged over the defect's own symmetry. Charged formation energies have Kumagai and Oba's correction, with r²SCAN's static permittivity and its slope in the strain. Their dipoles take the band edge's own slope, in place of the program's estimated offset.", "known_error": "Against measurements, and as a share of their mean size, HSE06 missed the volumes of 12 dopants in Si, Ge, GaAs and diamond by 20% on average, the pressure shifts of 16 levels in Si, Ge, GaAs and InP by 19%, and the traceless dipoles of 6 defects in Si and diamond by 26%, with every clear sign right. Most of those levels' shifts are largely the band's own. No other host was checked, and so no oxide or nitride.", "definitions": "Strain and stress are positive in tension. The conventional cell's a lies along x and its b in the plane of x and y, and tensors are listed as xx, yy, zz, yz, xz and xy. The elastic dipole is minus the formation energy's slope in the strain, with the atoms' chemical potentials fixed. The relaxation volume is that energy's slope in the pressure, where 1 Å³ is 6.24 meV/GPa. It's the crystal's change of volume at a fixed number of sites. An atom's listed neighbours are only its nearest, and may leave out bonds that are over about a tenth longer. A charged defect's values depend on where its electrons go, and have the Fermi level tied to the valence band's top unless they name the conduction band. Where a strain splits either edge, dipoles and slopes take its mean, while the series takes the highest valence state and the lowest conduction one. Under biaxial strain the crystal is a film on the named plane with a free face, and under uniaxial stress a bar along the named direction with free sides, both by linear elasticity. Planes or directions that are alike in HSE06 are listed apart where another method tells them apart. They may be alike only by chance. Otherwise that method's state has less symmetry, or a slight distortion was averaged away in HSE06, and then which of them is singled out is arbitrary. Slopes are for the printed orientation under each equivalent plane or direction. The series takes at each sign the one that lowers the energy most, as if the defect could turn. Each charge is oriented and turned by itself, so the difference of two charges' printed slopes needn't be a level's. The values hold only for the printed form and its copies under the host's symmetry. Any form on an unlike site or along an unlike bond wasn't strained, though it can lie close in energy and have slopes of the other sign.", "notes": ["At the charge -2: In the search this pair lay above its separated parts at every Fermi level, so it isn't bound, and would last only while they can't move.", "By the search it can also take the charge -4, at which it wasn't strained.", "All the methods share a supercell and k-point that needn't have the host's symmetry. Where an unpaired electron has nearly equal orbitals to choose from, that can pick one or turn the dipole.", "r²SCAN has no value for the charge +1, since its spin was shared out differently."], "host_crystal": {"space_group": "R-3c", "a_b_c_Å": {"HSE06": [4.753, 4.753, 12.98], "DD-r²SCAN": [4.719, 4.719, 12.89], "r²SCAN": [4.759, 4.759, 12.996], "HSEsol": [4.73, 4.73, 12.906]}, "volume_per_atom_Å3": {"HSE06": 8.46, "DD-r²SCAN": 8.29, "r²SCAN": 8.5, "HSEsol": 8.34}, "bulk_modulus_GPa": {"HSE06": 258, "DD-r²SCAN": 277, "r²SCAN": 255, "HSEsol": 266}, "elastic_constants_in_HSE06_GPa": {"C11": 500, "C12": 166, "C13": 121, "C14": 21, "C24": -21, "C33": 503, "C44": 150, "C56": 21, "C66": 167}, "band_gap_eV": {"HSE06": 8.17, "DD-r²SCAN": 10.51, "r²SCAN": 7.15, "HSEsol": 8.29}, "gap_under_pressure_meV_per_GPa": {"HSE06": 51.3, "DD-r²SCAN": 50.2, "r²SCAN": 49.6, "HSEsol": 49.6, "G₀W₀": 56.8}, "dipole_to_add_per_unit_charge_for_the_conduction_band_in_HSE06_eV": [17.6, 17.6, 5.3, 0.0, 0.0, 0.0]}, "states": [{"charge": 1, "net_spin_μB": 1, "structure_in_HSE06": {"point_group_within_0.04_Å": "1", "in_words": "One Mg has 5 O at 1.92 to 2.08 Å and 2 Al at 2.75 to 2.79 Å, and lies on a site of Al, which in the perfect crystal has 6 neighbours at a mean 1.91 Å. One Si has 6 O at 1.76 to 1.89 Å, and lies on a site of Al, which in the perfect crystal has 6 neighbours at a mean 1.91 Å. The largest moments, in μB, are 0.65 on O.", "nearest_atoms_Å": ["Mg 0.00 1.35 0.99", "Si 0.00 -1.35 -0.99", "O 0.72 -2.72 -1.83", "O -1.54 -1.27 -1.87", "O -0.73 -0.24 0.19", "O 0.86 -0.03 -1.82", "O -0.69 -2.60 0.23", "O 1.43 -1.33 0.24", "O -0.94 2.88 0.28", "O 1.78 1.55 0.26", "O 0.76 0.14 2.49", "O -1.43 1.45 2.49", "O 0.86 2.80 2.60", "Al 0.02 -1.31 1.66", "Al -0.01 1.38 3.77"]}, "Bader_charges_and_volumes_in_HSE06": "Mg +1.74 e and 4.3 Å³; Si +3.31 e and 2.6 Å³; the perfect host's Al +2.59 e and 3.1 Å³; the perfect host's O -1.72 e and 12.0 Å³", "elastic_dipole_eV": {"HSE06": [1.4, 2.5, 8.3, 0.0, -2.0, -0.3], "DD-r²SCAN": [1.2, 3.1, 9.0, 1.1, -2.6, 0.4], "HSEsol": [1.5, 2.1, 8.1, -0.5, -1.9, -0.5]}, "relaxation_volume_Å3": {"HSE06": 2.6, "DD-r²SCAN": 2.7, "HSEsol": 2.4}, "relaxation_volume_with_the_Fermi_level_at_the_conduction_band_Å3": {"HSE06": 10.8, "DD-r²SCAN": 10.7, "HSEsol": 10.4}, "slopes_of_the_formation_energy": {"meV_per_%_of_biaxial_strain": {"(0 0 1)": {"HSE06": 1, "DD-r²SCAN": 0, "HSEsol": 5}}, "meV_per_%_of_strain_under_uniaxial_stress": {"[1 0 0]": {"HSE06": 7, "DD-r²SCAN": 14, "HSEsol": 5}, "[0 1 0]": {"HSE06": -3, "DD-r²SCAN": 2, "HSEsol": -2}, "[1 1 0]": {"HSE06": -3, "DD-r²SCAN": -16, "HSEsol": 3}}}}, {"charge": 0, "net_spin_μB": 0, "structure_in_HSE06": {"point_group_within_0.1_Å": "3", "in_words": "One Si has 6 O at 1.80 to 1.83 Å, and lies on a site of Al, which in the perfect crystal has 6 neighbours at a mean 1.91 Å. One Mg has 3 O at 1.93 Å, 3 O at 2.12 Å and 1 Si at 2.67 Å, and lies on a site of Al, which in the perfect crystal has 6 neighbours at a mean 1.91 Å.", "nearest_atoms_Å": ["Mg 0.00 0.00 -1.34", "Si 0.00 0.00 1.33", "O -0.85 -1.30 2.23", "O 1.55 -0.09 2.23", "O -0.70 1.39 2.23", "O 0.71 -1.26 0.21", "O 0.74 1.24 0.21", "O -1.44 0.02 0.21", "O -1.00 1.47 -2.08", "O 1.77 0.13 -2.08", "O -0.78 -1.60 -2.08"]}, "Bader_charges_and_volumes_in_HSE06": "Si +3.30 e and 2.6 Å³; Mg +1.74 e and 4.2 Å³", "elastic_dipole_eV": {"HSE06": [1.4, 1.4, 1.5, 0.0, 0.0, 0.0], "DD-r²SCAN": [1.3, 1.3, 1.4, 0.0, 0.0, 0.0], "r²SCAN": [1.4, 1.4, 1.5, 0.0, 0.0, 0.0], "HSEsol": [1.3, 1.3, 1.4, 0.0, 0.0, 0.0]}, "relaxation_volume_Å3": {"HSE06": 0.9, "DD-r²SCAN": 0.8, "r²SCAN": 0.9, "HSEsol": 0.8}, "slopes_of_the_formation_energy": {"meV_per_%_of_biaxial_strain": {"(0 0 1)": {"HSE06": -21, "DD-r²SCAN": -19, "r²SCAN": -21, "HSEsol": -20}}, "meV_per_%_of_strain_under_uniaxial_stress": {"[1 0 0], [0 1 0], [1 1 0]": {"HSE06": -7, "DD-r²SCAN": -7, "r²SCAN": -8, "HSEsol": -7}}}}, {"charge": -2, "net_spin_μB": 0, "structure_in_HSE06": {"point_group_within_0.1_Å": "1", "in_words": "One Si lies between the sites, with 3 O at 1.68 to 1.72 Å and 1 Al at 2.35 Å. One Mg has 6 O at 1.93 to 2.12 Å and 2 Al at 2.65 to 2.73 Å, and lies on a site of Al, which in the perfect crystal has 6 neighbours at a mean 1.91 Å. A site of Al, which in the perfect crystal has 6 neighbours at a mean 1.91 Å, is empty, with 3 O at 1.79 to 1.86 Å and 3 O at 2.10 to 2.13 Å from its middle. The host's other largest moves are O by 0.30 Å.", "nearest_atoms_Å": ["Mg 1.61 0.95 0.66", "Si -0.80 -0.48 0.33", "O 0.78 -0.67 -0.20", "O -1.71 -1.86 -0.14", "O -1.58 0.97 -0.16", "O 3.33 1.03 -0.19", "O 0.56 2.35 -0.19", "O 2.39 2.22 2.08", "O 2.30 -0.41 2.06", "O -0.04 0.86 -2.44", "O -2.35 -0.48 -2.44", "O 0.13 1.15 2.18", "O -0.04 -1.82 -2.45", "Al -0.79 -0.43 2.68", "Al 1.58 0.93 3.31", "Al 3.95 2.27 1.17"]}, "Bader_charges_and_volumes_in_HSE06": "Si +1.79 e and 7.4 Å³; Mg +1.74 e and 4.2 Å³", "elastic_dipole_eV": {"HSE06": [30.1, 31.5, 7.7, 0.6, -0.1, -1.0], "DD-r²SCAN": [31.3, 32.9, 7.9, 0.7, -0.1, -1.1], "r²SCAN": [29.7, 31.1, 7.0, 0.6, -0.1, -1.0], "HSEsol": [29.9, 31.3, 6.9, 0.7, -0.1, -1.0]}, "relaxation_volume_Å3": {"HSE06": 14.1, "DD-r²SCAN": 13.6, "r²SCAN": 13.9, "HSEsol": 13.3}, "relaxation_volume_with_the_Fermi_level_at_the_conduction_band_Å3": {"HSE06": -2.4, "DD-r²SCAN": -2.5, "r²SCAN": -2.1, "HSEsol": -2.6}, "slopes_of_the_formation_energy": {"meV_per_%_of_biaxial_strain": {"(0 0 1)": {"HSE06": -579, "DD-r²SCAN": -604, "r²SCAN": -574, "HSEsol": -578}}, "meV_per_%_of_strain_under_uniaxial_stress": {"[1 0 0]": {"HSE06": -193, "DD-r²SCAN": -202, "r²SCAN": -192, "HSEsol": -193}, "[0 1 0]": {"HSE06": -220, "DD-r²SCAN": -231, "r²SCAN": -219, "HSEsol": -220}, "[1 1 0]": {"HSE06": -197, "DD-r²SCAN": -207, "r²SCAN": -196, "HSEsol": -197}}}}], "levels": [{"transition": "(+1/0)", "notes": ["These charges' lowest forms are different centres, on unlike sites, along unlike axes or with their parts exchanged. So this level and its shifts hold only if the defect can move from one to the other."], "above_the_valence_band_eV": {"HSE06": 0.35, "DD-r²SCAN": 1.34, "HSEsol": 0.29}, "growth_of_its_distance_from_the_valence_band_meV_per_GPa": {"HSE06": -11, "DD-r²SCAN": -12, "HSEsol": -10}, "growth_of_its_distance_from_the_conduction_band_meV_per_GPa": {"HSE06": 62, "DD-r²SCAN": 62, "HSEsol": 60}}, {"transition": "(0/-2)", "notes": ["These charges' lowest forms are different centres, on unlike sites, along unlike axes or with their parts exchanged. So this level and its shifts hold only if the defect can move from one to the other."], "above_the_valence_band_eV": {"HSE06": 7.38, "DD-r²SCAN": 8.75, "r²SCAN": 6.57, "HSEsol": 7.54}, "growth_of_its_distance_from_the_valence_band_meV_per_GPa": {"HSE06": 41, "DD-r²SCAN": 40, "r²SCAN": 40, "HSEsol": 39}, "growth_of_its_distance_from_the_conduction_band_meV_per_GPa": {"HSE06": 10, "DD-r²SCAN": 10, "r²SCAN": 9, "HSEsol": 10}}], "agreement_of_the_methods": "Each of the defect's volumes and slopes has 3 to 4 methods. Of the 16 that aren't close to zero, they differ on the sign of 1 (the uniaxial slope for the charge +1 on [1 1 0]), and their range is a median 6% of the largest size. They agree on the order of the charges' volumes.", "series_in_HSE06": {"hydrostatic_pressure": {"volume_change_%": [-1.5, 0.0, 1.5], "pressure_GPa": [3.99, 0.0, -3.74], "band_gap_eV": [8.369, 8.17, 7.973], "charge_+1": {"change_in_formation_energy_meV": [62, 0, -64], "the_same_at_the_conduction_band_meV": [261, 0, -261], "mean_distance_from_Mg_to_its_5_nearest_O_Å": [1.976, 1.988, 2.0], "mean_distance_from_Si_to_its_6_nearest_O_Å": [1.802, 1.809, 1.816]}, "charge_0": {"change_in_formation_energy_meV": [21, 0, -23], "mean_distance_from_Si_to_its_6_nearest_O_Å": [1.805, 1.812, 1.82], "mean_distance_from_Mg_to_its_6_nearest_O_Å": [2.009, 2.021, 2.033]}, "charge_-2": {"change_in_formation_energy_meV": [334, 0, -338], "mean_distance_from_Si_to_its_3_nearest_O_Å": [1.701, 1.706, 1.711], "mean_distance_from_Mg_to_its_6_nearest_O_Å": [2.01, 2.022, 2.034]}, "(+1/0)_between_different_centres_above_the_valence_band_eV": [0.311, 0.352, 0.393], "(0/-2)_between_different_centres_above_the_valence_band_eV": [7.54, 7.383, 7.226]}, "biaxial_strain_on_(0 0 1)": {"strain_%": [-2.0, -1.0, 0.0, 1.0, 2.0], "stress_GPa": [-13.01, -6.29, 0.0, 5.88, 11.37], "volume_change_per_unit_strain": 1.52, "band_gap_eV": [8.594, 8.408, 8.17, 7.843, 7.519], "rise_of_the_valence_top_beyond_its_mean_slope_meV": [222, 88, 0, -2, -6], "charge_+1": {"change_in_formation_energy_meV": [196, 80, 0, -4, -20], "the_same_at_the_conduction_band_meV": [620, 318, 0, -331, -671], "mean_distance_from_Mg_to_its_5_nearest_O_Å": [1.962, 1.975, 1.988, 2.002, 2.016], "mean_distance_from_Si_to_its_6_nearest_O_Å": [1.794, 1.801, 1.809, 1.816, 1.824]}, "charge_0": {"change_in_formation_energy_meV": [36, 20, 0, -23, -49], "mean_distance_from_Si_to_its_6_nearest_O_Å": [1.796, 1.804, 1.812, 1.821, 1.829], "mean_distance_from_Mg_to_its_6_nearest_O_Å": [1.995, 2.008, 2.021, 2.034, 2.047]}, "charge_-2": {"change_in_formation_energy_meV": [672, 390, 0, -578, -1166], "mean_distance_from_Si_to_its_3_nearest_O_Å": [1.689, 1.698, 1.706, 1.714, 1.721], "mean_distance_from_Mg_to_its_6_nearest_O_Å": [1.996, 2.009, 2.022, 2.036, 2.05]}, "(+1/0)_between_different_centres_above_the_valence_band_eV": [0.192, 0.291, 0.352, 0.334, 0.324], "(0/-2)_between_different_centres_above_the_valence_band_eV": [7.702, 7.569, 7.383, 7.106, 6.825]}, "uniaxial_stress_along_[1 0 0]_unless_another_is_named": {"strain_%": [-1.0, 0.0, 1.0], "stress_GPa": [-4.3, 0.0, 4.23], "volume_change_per_unit_strain": 0.53, "band_gap_eV": [8.242, 8.17, 8.053], "rise_of_the_valence_top_beyond_its_mean_slope_meV": [40, 0, 0], "charge_+1": {"direction": ["[1 0 0]", null, "[0 1 0]"], "change_in_formation_energy_meV": [30, 0, -4], "the_same_at_the_conduction_band_meV": [102, 0, -121], "mean_distance_from_Mg_to_its_5_nearest_O_Å": [1.982, 1.988, 1.993], "mean_distance_from_Si_to_its_6_nearest_O_Å": [1.806, 1.809, 1.811]}, "charge_0": {"change_in_formation_energy_meV": [6, 0, -9], "mean_distance_from_Si_to_its_6_nearest_O_Å": [1.809, 1.812, 1.815], "mean_distance_from_Mg_to_its_6_nearest_O_Å": [2.016, 2.021, 2.026]}, "charge_-2": {"direction": ["[1 0 0]", null, "[0 1 0]"], "change_in_formation_energy_meV": [106, 0, -221], "mean_distance_from_Si_to_its_3_nearest_O_Å": [1.703, 1.706, 1.71], "mean_distance_from_Mg_to_its_6_nearest_O_Å": [2.018, 2.022, 2.028]}, "(+1/0)_between_different_centres_above_the_valence_band_eV": [0.328, 0.352, 0.347], "(0/-2)_between_different_centres_above_the_valence_band_eV": [7.433, 7.383, 7.277]}}, "run_times": ["HSE06 relaxation and search for lower states of the perfect supercell, in the DFT code (190 atoms): 35 s on one H200.", "HSE06 relaxation and search for lower states, in the DFT code, 3 runs (190 atoms): 30 to 31 s each on one H100.", "HSE06 relaxations and searches for lower states under strain of the perfect supercell, in the DFT code (190 atoms): 43 s on one H100.", "HSE06 relaxations and searches for lower states under strain of the perfect supercell, in the DFT code, 3 runs (190 atoms): 38 to 74 s each on one H200.", "HSE06 relaxations and searches for lower states under strain, in the DFT code, 3 runs (190 atoms): 177 to 205 s each on one H100.", "DD-r²SCAN relaxation and search for lower states of the perfect supercell, in the DFT code (190 atoms): 36 s on one H200.", "DD-r²SCAN relaxation and search for lower states, in the DFT code, 3 runs (190 atoms): 35 to 55 s each on one H100.", "r²SCAN relaxation and search for lower states of the perfect supercell, in the DFT code (190 atoms): 118 s on 8 vCPUs (AMD EPYC).", "r²SCAN relaxation and search for lower states, in the DFT code, 3 runs (190 atoms): 134 to 394 s each on 8 vCPUs (AMD EPYC 9755, Intel Xeon 6975P-C).", "HSEsol relaxation and search for lower states of the perfect supercell, in the DFT code (190 atoms): 35 s on one H200.", "HSEsol relaxation and search for lower states, in the DFT code, 3 runs (190 atoms): 39 to 47 s each on one H100."]}